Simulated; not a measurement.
{"formula": "Nb4MoMn", "space_group": "P4/mmm", "property": "orbital make-up of the electronic states", "method": {"name": "r²SCAN, with Löwdin's projections of the states", "program": "our DFT code", "known_error": "In our tests on 61 crystals, our DFT code and VASP agreed within 0.05 eV on a centre and 1 point on a share nine times in ten, but another choice of orbitals often changes a share by 10 to 60% of itself, and typically moves a centre by 0.1 eV, or by 0.3 for an early metal's d and 0.7 for a metal's p."}, "notes": ["Our DFT code projects the states on free atoms' orbitals, made orthogonal by Löwdin's method, and our own script averages over energy, so counts and shares are approximate.", "A shell's centre is the mean energy of the middle 80% of its filled states, over all its element's atoms, and its marks are the means around their 10% and 90% points. Its count includes its share of the bonds, so a formally empty shell has one too.", "Energies are from the Fermi level, and states are counted down to −12 eV, or −17 for Nb 4d and Mo 4d. A shell may have gaps between its marks, so its centre is a mean and needn't be a level. Weight in a distant band can pull a mark far out, and the centre too.", "Densities of states are of both spins, and are converged to about 5%, except beside narrow peaks and in dips. Those at the Fermi level are averaged over about 0.1 eV, so beside a steep edge they take in its tail.", "The rest of the states lies in shells that aren't named, such as most elements' outer s, or in no orbital, as between the atoms. Most metals' empty p shells aren't projected on, so their neighbours' counts and shares take in part of that weight."], "values": {"filled_shells": {"Nb 4d": {"electrons_per_atom": 4.2, "centre_eV": -2.08, "lower_mark_eV": -3.8, "upper_mark_eV": -0.5}, "Mo 4d": {"electrons_per_atom": 5.3, "centre_eV": -2.05, "lower_mark_eV": -3.7, "upper_mark_eV": -0.5}, "Mn 3d": {"electrons_per_atom": 5.9, "centre_eV": -1.66, "lower_mark_eV": -3.1, "upper_mark_eV": -0.6}}, "states_at_the_fermi_level_per_eV_per_atom": 0.59, "mean_states_per_eV_per_atom_in_ranges_from_the_fermi_level": {"−1.5 to 0 eV": 1.28, "−0.3 to 0 eV": 0.78, "0 to 0.3 eV": 0.51, "0 to 1.5 eV": 0.84}, "shares_at_the_fermi_level_percent": {"Nb 4d": 57, "Mn 3d": 13, "Mo 4d": 12, "the rest": 18}, "states_at_the_fermi_level_per_eV_per_atom_of_its_element": {"Nb 4d": 0.51, "Mo 4d": 0.42, "Mn 3d": 0.47}}, "structure": {"cell": {"a": 3.175, "c": 9.739}, "sites": [["Nb", "2g", 0, 0, 0.3472], ["Nb", "2h", 0.5, 0.5, 0.164], ["Mo", "1a", 0, 0, 0], ["Mn", "1d", 0.5, 0.5, 0.5]], "relaxed_in": "r²SCAN", "starting_structure": "a guess, made by putting other elements into a known structure and scaling its cell"}, "ground_state": {"method": "r²SCAN", "program": "our DFT code", "energy_above_hull_meV_per_atom": 47, "magnetic_order": "none"}, "notes_on_the_results": {"notes": ["Within 1.5 eV of the Fermi level the density of states, per eV and atom and averaged over about 0.1 eV, is highest (1.59) at −0.85 eV. It stays above half of that from −2.38 to −0.18 eV, which reaches beyond those 1.5 eV. Within 1.5 eV of the Fermi level it is lowest (0.44) at +0.35 eV."]}, "run_times": {"this_property": ["Our DFT code, r²SCAN single point with density of states (6 atoms, 484 k-points, 3,087-point k-mesh for the density of states): 31 s on 4 vCPUs (AMD EPYC)."]}}